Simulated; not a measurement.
{"series": "Reactions of Co(CH2CHCH2)(CO)3 in the gas: exchange at Co–CH2CHCH2", "what_changes": "the other molecule", "about": "These values are gathered from the members' own records, and the series may have further members that aren't given here. A pair of members is compared in the methods that have both. The methods disagree on it if two put it in opposite orders, each by more than any stated margin, and it's otherwise too close to tell if one is within that margin. Signs are counted likewise. A percentage is null where the mean size is within the margin. Agreement between methods doesn't show that they're right.", "quantities": [{"quantity": "the reaction's enthalpy at 298 K, in kJ/mol", "methods_and_checks": ["Single points in def2-TZVPD in PySCF, on ωB97X-D3(BJ) structures (or in a few cases ωB97X-V's) that the learned potential OrbMol-v2 proposed, with harmonic thermal terms. Each is one reaction of free molecules in the gas, which was listed by rule, and the pair may react faster in another way. Against measurements on small molecules, ωB97M-V missed three of our five marks. Its reaction enthalpies are off by 7 kJ/mol on average (8%) in 27 cases with no transition metal, which passed, and by 20 (24%) in 14 with one, which missed. Its 16 rates of abstraction are off threefold on average, which passed. Its 12 other rates are off twentyfold, and their changes between like cases by 106%, which missed. The worst are its only two of transition metals: Ti(NMe2)4 with NH3 is ten million times too slow, for no known reason, and Fe(CO)4 with H2, which changes spin, 20,000 times too fast. Its 20 activation energies are off by 7 kJ/mol (42%), which missed. In that order CCSD(T), which lacks that Ti case, is off by 6%, 16%, elevenfold, eightfold and 21%. Four more cases have no calculated rate. Nearly all the rates are of silanes and germanes, and none is of Mo, W, Ru, Rh or Ir, nor of an exchange between centres, a silylation, an addition to an oxo or a transfer of O."], "members": [{"member": "Co(CH2CHCH2)(CO)3 + (CH3)2NNH2 → Co(CH3N(CH3)NH)(CO)3 + CH3CHCH2", "ωB97M-V": 23.9, "PW6B95-D3(BJ)": 19.9, "PBE0-D3(BJ)": 24.0, "r²SCAN-D4": 15.1}, {"member": "Co(CH2CHCH2)(CO)3 + (CH3)3CNH2 → Co((CH3)3CNH)(CO)3 + CH3CHCH2 (Co((CH3)3CNH)(CO)3 as a triplet)", "note": "Its own record has doubts.", "ωB97M-V": 51.0, "PW6B95-D3(BJ)": 49.7, "PBE0-D3(BJ)": 57.8, "r²SCAN-D4": 93.1}, {"member": "Co(CH2CHCH2)(CO)3 + Al(C2H5)3 → Co(C2H5)(CO)3 + Al(CH2CHCH2)(C2H5)2", "note": "Its own record has doubts.", "ωB97M-V": 67.1, "PW6B95-D3(BJ)": 59.5, "PBE0-D3(BJ)": 63.1, "r²SCAN-D4": 64.0}, {"member": "Co(CH2CHCH2)(CO)3 + Al(CH3)2Cl → CoCl(CO)3 + Al(CH2CHCH2)(CH3)2 (CoCl(CO)3 as a triplet)", "note": "Its own record has doubts.", "ωB97M-V": 74.2, "PW6B95-D3(BJ)": 78.5, "PBE0-D3(BJ)": 88.8, "r²SCAN-D4": 147.6}, {"member": "Co(CH2CHCH2)(CO)3 + Al(CH3)3 → Co(CH3)(CO)3 + Al(CH2CHCH2)(CH3)2", "note": "Its own record has doubts.", "ωB97M-V": 103.6, "PW6B95-D3(BJ)": 95.8, "PBE0-D3(BJ)": 102.2, "r²SCAN-D4": 120.3}, {"member": "Co(CH2CHCH2)(CO)3 + Al(N(CH3)2)3 → Co(N(CH3)2)(CO)3 + Al(CH2CHCH2)(N(CH3)2)2 (Co(N(CH3)2)(CO)3 as a triplet)", "note": "Its own record has doubts.", "ωB97M-V": 131.4, "PW6B95-D3(BJ)": 128.8, "PBE0-D3(BJ)": 128.1, "r²SCAN-D4": 162.4}, {"member": "Co(CH2CHCH2)(CO)3 + AlCl3 → CoCl(CO)3 + Al(CH2CHCH2)Cl2 (CoCl(CO)3 as a triplet)", "note": "Its own record has doubts.", "ωB97M-V": 51.4, "PW6B95-D3(BJ)": 57.4, "PBE0-D3(BJ)": 66.7, "r²SCAN-D4": 128.7}, {"member": "Co(CH2CHCH2)(CO)3 + AlH(CH3)2 → CoH(CO)3 + Al(CH2CHCH2)(CH3)2", "note": "Its own record has doubts.", "ωB97M-V": 48.0, "PW6B95-D3(BJ)": 42.0, "PBE0-D3(BJ)": 46.8, "r²SCAN-D4": 72.0}, {"member": "Co(CH2CHCH2)(CO)3 + AlH3 → CoH(CO)3 + AlH2(CH2CHCH2)", "note": "Its own record has doubts.", "ωB97M-V": 41.6, "PW6B95-D3(BJ)": 32.9, "PBE0-D3(BJ)": 37.8, "r²SCAN-D4": 62.0}, {"member": "Co(CH2CHCH2)(CO)3 + AlI3 → CoI(CO)3 + Al(CH2CHCH2)I2 (CoI(CO)3 as a triplet)", "note": "Its own record has doubts.", "ωB97M-V": 14.5, "PW6B95-D3(BJ)": 22.5, "PBE0-D3(BJ)": 32.1, "r²SCAN-D4": 91.9}, {"member": "Co(CH2CHCH2)(CO)3 + BCl3 → CoCl(CO)3 + BCl2CH2CHCH2 (CoCl(CO)3 as a triplet)", "note": "Its own record has doubts.", "ωB97M-V": -24.2, "PW6B95-D3(BJ)": -12.9, "PBE0-D3(BJ)": -3.6, "r²SCAN-D4": 58.4}, {"member": "Co(CH2CHCH2)(CO)3 + BH3 → CoH(CO)3 + BH2CH2CHCH2", "note": "Its own record has doubts.", "ωB97M-V": 45.0, "PW6B95-D3(BJ)": 38.1, "PBE0-D3(BJ)": 41.1, "r²SCAN-D4": 70.6}, {"member": "Co(CH2CHCH2)(CO)3 + CH3CH(CH3)OH → Co(CH3CH(CH3)O)(CO)3 + CH3CHCH2 (Co(CH3CH(CH3)O)(CO)3 as a triplet)", "note": "Its own record has doubts.", "ωB97M-V": 19.1, "PW6B95-D3(BJ)": 21.1, "PBE0-D3(BJ)": 33.0, "r²SCAN-D4": 68.8}, {"member": "Co(CH2CHCH2)(CO)3 + CH3OH → Co(CH3O)(CO)3 + CH3CHCH2 (Co(CH3O)(CO)3 as a triplet)", "note": "Its own record has doubts.", "ωB97M-V": 24.8, "PW6B95-D3(BJ)": 25.8, "PBE0-D3(BJ)": 38.0, "r²SCAN-D4": 73.7}, {"member": "Co(CH2CHCH2)(CO)3 + H2O2 → Co(OOH)(CO)3 + CH3CHCH2 (Co(OOH)(CO)3 as a triplet)", "note": "Its own record has doubts.", "ωB97M-V": 7.7, "PW6B95-D3(BJ)": 10.9, "PBE0-D3(BJ)": 27.5, "r²SCAN-D4": 59.9}, {"member": "Co(CH2CHCH2)(CO)3 + HCOOH → Co(HCOO)(CO)3 + CH3CHCH2 (Co(HCOO)(CO)3 as a triplet)", "note": "Its own record has doubts.", "ωB97M-V": -46.4, "PW6B95-D3(BJ)": -38.2, "PBE0-D3(BJ)": -17.1, "r²SCAN-D4": 39.0}, {"member": "Co(CH2CHCH2)(CO)3 + HCl → CoCl(CO)3 + CH3CHCH2 (CoCl(CO)3 as a triplet)", "note": "Its own record has doubts.", "ωB97M-V": -82.9, "PW6B95-D3(BJ)": -77.2, "PBE0-D3(BJ)": -63.5, "r²SCAN-D4": -5.6}, {"member": "Co(CH2CHCH2)(CO)3 + HI → CoI(CO)3 + CH3CHCH2 (CoI(CO)3 as a triplet)", "note": "Its own record has doubts.", "ωB97M-V": -107.7, "PW6B95-D3(BJ)": -104.7, "PBE0-D3(BJ)": -92.5, "r²SCAN-D4": -31.7}, {"member": "Co(CH2CHCH2)(CO)3 + HN(CH3)2 → Co(N(CH3)2)(CO)3 + CH3CHCH2 (Co(N(CH3)2)(CO)3 as a triplet)", "note": "Its own record has doubts.", "ωB97M-V": 53.0, "PW6B95-D3(BJ)": 49.6, "PBE0-D3(BJ)": 55.4, "r²SCAN-D4": 84.4}, {"member": "Co(CH2CHCH2)(CO)3 + N2H4 → Co(NH2NH)(CO)3 + CH3CHCH2", "note": "Its own record has doubts.", "ωB97M-V": 31.8, "PW6B95-D3(BJ)": 27.6, "PBE0-D3(BJ)": 32.8, "r²SCAN-D4": 26.7}, {"member": "Co(CH2CHCH2)(CO)3 + Si2Cl6 → Co(SiCl3)(CO)3 + SiCl3CH2CHCH2", "note": "Its own record has doubts.", "ωB97M-V": -11.1, "PW6B95-D3(BJ)": -4.5, "PBE0-D3(BJ)": 0.1, "r²SCAN-D4": 7.5}, {"member": "Co(CH2CHCH2)(CO)3 + Si2H6 → Co(SiH3)(CO)3 + SiH3CH2CHCH2", "note": "Its own record has doubts.", "ωB97M-V": 30.4, "PW6B95-D3(BJ)": 29.6, "PBE0-D3(BJ)": 35.1, "r²SCAN-D4": 58.8}, {"member": "Co(CH2CHCH2)(CO)3 + Si2H6 → CoH(CO)3 + CH2CHCH2SiH2SiH3", "note": "Its own record has doubts.", "ωB97M-V": 64.8, "PW6B95-D3(BJ)": 64.2, "PBE0-D3(BJ)": 66.7, "r²SCAN-D4": 98.6}, {"member": "Co(CH2CHCH2)(CO)3 + SiCl4 → CoCl(CO)3 + SiCl3CH2CHCH2 (CoCl(CO)3 as a triplet)", "note": "Its own record has doubts.", "ωB97M-V": -14.8, "PW6B95-D3(BJ)": -5.1, "PBE0-D3(BJ)": 2.8, "r²SCAN-D4": 65.8}, {"member": "Co(CH2CHCH2)(CO)3 + SiH(CH3)3 → CoH(CO)3 + Si(CH2CHCH2)(CH3)3", "note": "Its own record has doubts.", "ωB97M-V": 55.7, "PW6B95-D3(BJ)": 57.1, "PBE0-D3(BJ)": 58.7, "r²SCAN-D4": 89.3}, {"member": "Co(CH2CHCH2)(CO)3 + SiH2Cl2 → Co(SiHCl2)(CO)3 + CH3CHCH2", "note": "Its own record has doubts.", "ωB97M-V": 16.1, "PW6B95-D3(BJ)": 10.1, "PBE0-D3(BJ)": 11.4, "r²SCAN-D4": 21.7}, {"member": "Co(CH2CHCH2)(CO)3 + SiH2Cl2 → CoCl(CO)3 + SiH2ClCH2CHCH2 (CoCl(CO)3 as a triplet)", "note": "Its own record has doubts.", "ωB97M-V": 2.4, "PW6B95-D3(BJ)": 11.6, "PBE0-D3(BJ)": 19.7, "r²SCAN-D4": 81.9}, {"member": "Co(CH2CHCH2)(CO)3 + SiH2Cl2 → CoH(CO)3 + SiHCl2CH2CHCH2", "note": "Its own record has doubts.", "ωB97M-V": 46.5, "PW6B95-D3(BJ)": 46.9, "PBE0-D3(BJ)": 48.7, "r²SCAN-D4": 79.6}, {"member": "Co(CH2CHCH2)(CO)3 + SiH2I2 → CoI(CO)3 + SiH2ICH2CHCH2 (CoI(CO)3 as a triplet)", "note": "Its own record has doubts.", "ωB97M-V": -41.9, "PW6B95-D3(BJ)": -31.4, "PBE0-D3(BJ)": -22.4, "r²SCAN-D4": 37.7}, {"member": "Co(CH2CHCH2)(CO)3 + SiH3N(CH3)2 → Co(N(CH3)2)(CO)3 + SiH3CH2CHCH2 (Co(N(CH3)2)(CO)3 as a triplet)", "note": "Its own record has doubts.", "ωB97M-V": 102.8, "PW6B95-D3(BJ)": 99.9, "PBE0-D3(BJ)": 100.6, "r²SCAN-D4": 133.0}, {"member": "Co(CH2CHCH2)(CO)3 + SiH4 → Co(SiH3)(CO)3 + CH3CHCH2", "note": "Its own record has doubts.", "ωB97M-V": 33.8, "PW6B95-D3(BJ)": 24.0, "PBE0-D3(BJ)": 25.7, "r²SCAN-D4": 53.5}, {"member": "Co(CH2CHCH2)(CO)3 + SiHCl3 → Co(SiCl3)(CO)3 + CH3CHCH2", "note": "Its own record has doubts.", "ωB97M-V": 15.9, "PW6B95-D3(BJ)": 10.5, "PBE0-D3(BJ)": 12.8, "r²SCAN-D4": 25.5}, {"member": "Co(CH2CHCH2)(CO)3 + TiCl4 → CoCl(CO)3 + Ti(CH2CHCH2)Cl3 (CoCl(CO)3 as a triplet)", "note": "Its own record has doubts.", "ωB97M-V": 37.0, "PW6B95-D3(BJ)": 47.1, "PBE0-D3(BJ)": 59.2, "r²SCAN-D4": 125.9}, {"member": "Co(CH2CHCH2)(CO)3 + Zn(C2H5)2 → Co(C2H5)(CO)3 + Zn(CH2CHCH2)(C2H5)", "note": "Its own record has doubts.", "ωB97M-V": 80.5, "PW6B95-D3(BJ)": 77.3, "PBE0-D3(BJ)": 78.1, "r²SCAN-D4": 82.6}], "agreement": {"margin": 4.0, "all methods": {"on_each_member's_sign": {"agree": 28, "disagree": 5, "too_close_to_tell": 1}, "on_each_pair's_order": {"agree": 415, "disagree": 97, "too_close_to_tell": 49}}, "PW6B95-D3(BJ) against ωB97M-V": {"on_each_member's_sign": {"agree": 33, "disagree": 0, "too_close_to_tell": 1}, "on_each_pair's_order": {"agree": 511, "disagree": 3, "too_close_to_tell": 47}, "mean_difference": 0.571, "mean_absolute_difference_as_percent_of_the_mean_size": 11.3, "mean_absolute_difference_in_changes_between_members_as_percent_of_their_mean_size": 13.4}, "PBE0-D3(BJ) against ωB97M-V": {"on_each_member's_sign": {"agree": 30, "disagree": 0, "too_close_to_tell": 4}, "on_each_pair's_order": {"agree": 501, "disagree": 17, "too_close_to_tell": 43}, "mean_difference": 7.37, "mean_absolute_difference_as_percent_of_the_mean_size": 20.4, "mean_absolute_difference_in_changes_between_members_as_percent_of_their_mean_size": 21.2}, "r²SCAN-D4 against ωB97M-V": {"on_each_member's_sign": {"agree": 28, "disagree": 5, "too_close_to_tell": 1}, "on_each_pair's_order": {"agree": 418, "disagree": 95, "too_close_to_tell": 48}, "mean_difference": 41.7, "mean_absolute_difference_as_percent_of_the_mean_size": 90.6, "mean_absolute_difference_in_changes_between_members_as_percent_of_their_mean_size": 63.5}}}, {"quantity": "the enthalpy of the fastest path's highest saddle over the free reactants at 298 K, in kJ/mol", "methods_and_checks": ["Single points in def2-TZVPD in PySCF, on ωB97X-D3(BJ) structures (or in a few cases ωB97X-V's) that the learned potential OrbMol-v2 proposed, with harmonic thermal terms. Each is one reaction of free molecules in the gas, which was listed by rule, and the pair may react faster in another way. Against measurements on small molecules, ωB97M-V missed three of our five marks. Its reaction enthalpies are off by 7 kJ/mol on average (8%) in 27 cases with no transition metal, which passed, and by 20 (24%) in 14 with one, which missed. Its 16 rates of abstraction are off threefold on average, which passed. Its 12 other rates are off twentyfold, and their changes between like cases by 106%, which missed. The worst are its only two of transition metals: Ti(NMe2)4 with NH3 is ten million times too slow, for no known reason, and Fe(CO)4 with H2, which changes spin, 20,000 times too fast. Its 20 activation energies are off by 7 kJ/mol (42%), which missed. In that order CCSD(T), which lacks that Ti case, is off by 6%, 16%, elevenfold, eightfold and 21%. Four more cases have no calculated rate. Nearly all the rates are of silanes and germanes, and none is of Mo, W, Ru, Rh or Ir, nor of an exchange between centres, a silylation, an addition to an oxo or a transfer of O."], "members": [{"member": "Co(CH2CHCH2)(CO)3 + (CH3)2NNH2 → Co(CH3N(CH3)NH)(CO)3 + CH3CHCH2", "ωB97M-V": 96.8, "PW6B95-D3(BJ)": 94.3, "PBE0-D3(BJ)": 80.4, "r²SCAN-D4": 74.3}, {"member": "Co(CH2CHCH2)(CO)3 + (CH3)3CNH2 → Co((CH3)3CNH)(CO)3 + CH3CHCH2 (Co((CH3)3CNH)(CO)3 as a triplet)", "note": "Its own record has doubts.", "ωB97M-V": 130.8, "PW6B95-D3(BJ)": 127.4, "PBE0-D3(BJ)": 123.8, "r²SCAN-D4": 163.0}, {"member": "Co(CH2CHCH2)(CO)3 + Al(C2H5)3 → Co(C2H5)(CO)3 + Al(CH2CHCH2)(C2H5)2", "note": "Its own record has doubts.", "ωB97M-V": 51.2, "PW6B95-D3(BJ)": 41.8, "PBE0-D3(BJ)": 52.5, "r²SCAN-D4": 67.3}, {"member": "Co(CH2CHCH2)(CO)3 + AlCl3 → CoCl(CO)3 + Al(CH2CHCH2)Cl2 (CoCl(CO)3 as a triplet)", "note": "Its own record has doubts.", "ωB97M-V": -13.6, "PW6B95-D3(BJ)": -17.4, "PBE0-D3(BJ)": -7.7, "r²SCAN-D4": 18.9}, {"member": "Co(CH2CHCH2)(CO)3 + AlH(CH3)2 → CoH(CO)3 + Al(CH2CHCH2)(CH3)2", "note": "Its own record has doubts.", "ωB97M-V": 45.5, "PW6B95-D3(BJ)": 34.3, "PBE0-D3(BJ)": 44.1, "r²SCAN-D4": 70.3}, {"member": "Co(CH2CHCH2)(CO)3 + BCl3 → CoCl(CO)3 + BCl2CH2CHCH2 (CoCl(CO)3 as a triplet)", "note": "Its own record has doubts.", "ωB97M-V": 63.6, "PW6B95-D3(BJ)": 68.3, "PBE0-D3(BJ)": 69.9, "r²SCAN-D4": 99.5}, {"member": "Co(CH2CHCH2)(CO)3 + BH3 → CoH(CO)3 + BH2CH2CHCH2", "note": "Its own record has doubts.", "ωB97M-V": 42.9, "PW6B95-D3(BJ)": 38.9, "PBE0-D3(BJ)": 37.9, "r²SCAN-D4": 52.6}, {"member": "Co(CH2CHCH2)(CO)3 + CH3CH(CH3)OH → Co(CH3CH(CH3)O)(CO)3 + CH3CHCH2 (Co(CH3CH(CH3)O)(CO)3 as a triplet)", "note": "Its own record has doubts.", "ωB97M-V": 97.2, "PW6B95-D3(BJ)": 99.8, "PBE0-D3(BJ)": 98.7, "r²SCAN-D4": 138.6}, {"member": "Co(CH2CHCH2)(CO)3 + CH3OH → Co(CH3O)(CO)3 + CH3CHCH2 (Co(CH3O)(CO)3 as a triplet)", "note": "Its own record has doubts.", "ωB97M-V": 98.1, "PW6B95-D3(BJ)": 100.0, "PBE0-D3(BJ)": 99.7, "r²SCAN-D4": 140.1}, {"member": "Co(CH2CHCH2)(CO)3 + H2O2 → Co(OOH)(CO)3 + CH3CHCH2 (Co(OOH)(CO)3 as a triplet)", "note": "Its own record has doubts.", "ωB97M-V": 86.6, "PW6B95-D3(BJ)": 91.6, "PBE0-D3(BJ)": 94.7, "r²SCAN-D4": 137.0}, {"member": "Co(CH2CHCH2)(CO)3 + HCOOH → Co(HCOO)(CO)3 + CH3CHCH2 (Co(HCOO)(CO)3 as a triplet)", "note": "Its own record has doubts.", "ωB97M-V": 62.7, "PW6B95-D3(BJ)": 67.1, "PBE0-D3(BJ)": 78.4, "r²SCAN-D4": 132.2}, {"member": "Co(CH2CHCH2)(CO)3 + HCl → CoCl(CO)3 + CH3CHCH2 (CoCl(CO)3 as a triplet)", "note": "Its own record has doubts.", "ωB97M-V": 67.4, "PW6B95-D3(BJ)": 68.2, "PBE0-D3(BJ)": 65.9, "r²SCAN-D4": 120.9}, {"member": "Co(CH2CHCH2)(CO)3 + HN(CH3)2 → Co(N(CH3)2)(CO)3 + CH3CHCH2 (Co(N(CH3)2)(CO)3 as a triplet)", "note": "Its own record has doubts.", "ωB97M-V": 125.6, "PW6B95-D3(BJ)": 126.8, "PBE0-D3(BJ)": 119.4, "r²SCAN-D4": 157.4}, {"member": "Co(CH2CHCH2)(CO)3 + N2H4 → Co(NH2NH)(CO)3 + CH3CHCH2", "note": "Its own record has doubts.", "ωB97M-V": 99.4, "PW6B95-D3(BJ)": 95.2, "PBE0-D3(BJ)": 81.7, "r²SCAN-D4": 71.7}, {"member": "Co(CH2CHCH2)(CO)3 + Si2Cl6 → Co(SiCl3)(CO)3 + SiCl3CH2CHCH2", "note": "Its own record has doubts.", "ωB97M-V": 147.6, "PW6B95-D3(BJ)": 136.8, "PBE0-D3(BJ)": 160.6, "r²SCAN-D4": 202.6}, {"member": "Co(CH2CHCH2)(CO)3 + Si2H6 → Co(SiH3)(CO)3 + SiH3CH2CHCH2", "note": "Its own record has doubts.", "ωB97M-V": 76.1, "PW6B95-D3(BJ)": 80.2, "PBE0-D3(BJ)": 79.5, "r²SCAN-D4": 87.0}, {"member": "Co(CH2CHCH2)(CO)3 + SiCl4 → CoCl(CO)3 + SiCl3CH2CHCH2 (CoCl(CO)3 as a triplet)", "note": "Its own record has doubts.", "ωB97M-V": 129.7, "PW6B95-D3(BJ)": 125.1, "PBE0-D3(BJ)": 135.2, "r²SCAN-D4": 194.1}, {"member": "Co(CH2CHCH2)(CO)3 + SiH(CH3)3 → CoH(CO)3 + Si(CH2CHCH2)(CH3)3", "note": "Its own record has doubts.", "ωB97M-V": 126.4, "PW6B95-D3(BJ)": 133.7, "PBE0-D3(BJ)": 129.6, "r²SCAN-D4": 140.5}, {"member": "Co(CH2CHCH2)(CO)3 + SiH2Cl2 → Co(SiHCl2)(CO)3 + CH3CHCH2", "note": "Its own record has doubts.", "ωB97M-V": 69.8, "PW6B95-D3(BJ)": 79.7, "PBE0-D3(BJ)": 69.0, "r²SCAN-D4": 74.0}, {"member": "Co(CH2CHCH2)(CO)3 + SiH2Cl2 → CoCl(CO)3 + SiH2ClCH2CHCH2 (CoCl(CO)3 as a triplet)", "note": "Its own record has doubts.", "ωB97M-V": 107.6, "PW6B95-D3(BJ)": 103.1, "PBE0-D3(BJ)": 114.8, "r²SCAN-D4": 177.2}, {"member": "Co(CH2CHCH2)(CO)3 + SiH2Cl2 → CoH(CO)3 + SiHCl2CH2CHCH2", "note": "Its own record has doubts.", "ωB97M-V": 95.8, "PW6B95-D3(BJ)": 102.2, "PBE0-D3(BJ)": 97.7, "r²SCAN-D4": 111.3}, {"member": "Co(CH2CHCH2)(CO)3 + SiH2I2 → CoI(CO)3 + SiH2ICH2CHCH2 (CoI(CO)3 as a triplet)", "note": "Its own record has doubts.", "ωB97M-V": 102.5, "PW6B95-D3(BJ)": 94.7, "PBE0-D3(BJ)": 106.3, "r²SCAN-D4": 172.2}, {"member": "Co(CH2CHCH2)(CO)3 + SiH3N(CH3)2 → Co(N(CH3)2)(CO)3 + SiH3CH2CHCH2 (Co(N(CH3)2)(CO)3 as a triplet)", "note": "Its own record has doubts.", "ωB97M-V": 161.1, "PW6B95-D3(BJ)": 169.1, "PBE0-D3(BJ)": 178.5, "r²SCAN-D4": 242.9}, {"member": "Co(CH2CHCH2)(CO)3 + SiH4 → Co(SiH3)(CO)3 + CH3CHCH2", "note": "Its own record has doubts.", "ωB97M-V": 92.4, "PW6B95-D3(BJ)": 99.8, "PBE0-D3(BJ)": 86.7, "r²SCAN-D4": 89.2}, {"member": "Co(CH2CHCH2)(CO)3 + SiHCl3 → Co(SiCl3)(CO)3 + CH3CHCH2", "note": "Its own record has doubts.", "ωB97M-V": 64.5, "PW6B95-D3(BJ)": 75.8, "PBE0-D3(BJ)": 65.8, "r²SCAN-D4": 72.8}, {"member": "Co(CH2CHCH2)(CO)3 + TiCl4 → CoCl(CO)3 + Ti(CH2CHCH2)Cl3 (CoCl(CO)3 as a triplet)", "note": "Its own record has doubts.", "ωB97M-V": 86.3, "PW6B95-D3(BJ)": 82.7, "PBE0-D3(BJ)": 88.9, "r²SCAN-D4": 138.9}], "agreement": {"margin": 4.0, "all methods": {"on_each_member's_sign": {"agree": 25, "disagree": 1}, "on_each_pair's_order": {"agree": 228, "disagree": 47, "too_close_to_tell": 50}}, "PW6B95-D3(BJ) against ωB97M-V": {"on_each_member's_sign": {"agree": 26, "disagree": 0}, "on_each_pair's_order": {"agree": 276, "disagree": 7, "too_close_to_tell": 42}, "mean_difference": 0.2, "mean_absolute_difference_as_percent_of_the_mean_size": 6.2, "mean_absolute_difference_in_changes_between_members_as_percent_of_their_mean_size": 18.1}, "PBE0-D3(BJ) against ωB97M-V": {"on_each_member's_sign": {"agree": 26, "disagree": 0}, "on_each_pair's_order": {"agree": 282, "disagree": 10, "too_close_to_tell": 33}, "mean_difference": 1.46, "mean_absolute_difference_as_percent_of_the_mean_size": 6.9, "mean_absolute_difference_in_changes_between_members_as_percent_of_their_mean_size": 21.7}, "r²SCAN-D4 against ωB97M-V": {"on_each_member's_sign": {"agree": 25, "disagree": 1}, "on_each_pair's_order": {"agree": 248, "disagree": 35, "too_close_to_tell": 42}, "mean_difference": 32.0, "mean_absolute_difference_as_percent_of_the_mean_size": 40.1, "mean_absolute_difference_in_changes_between_members_as_percent_of_their_mean_size": 80.1}}}]}